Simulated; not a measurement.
{"formula": "Ti4GeAs7", "space_group": "Pm", "property": "Bader charges", "method": {"name": "r²SCAN, with Bader's analysis of the density", "program": "our DFT code", "known_error": "In our tests on over 100 crystals, our DFT code's and VASP's mean charges of an element differed by 0.01 e in the median, and by about 0.3 e at most, in perchlorates, where our DFT code's match a calculation with all the electrons."}, "notes": ["Sites are numbered by element in the order of the structure's list, and are given only where an element's atoms differ by 0.05 e or more.", "A Bader charge is not an oxidation state: in a salt it's usually smaller, and in an alloy it also counts how the atoms share the space.", "Our own script averages the atoms' charges, and gives any maximum of the density on a bond between two like atoms of a non-metal or metalloid to those atoms.", "Electrons between the atoms, as in an electride, count as an atom's unless the density has a maximum there."], "values": {"mean_charges_e": {"Ti": 1.44, "Ge": -0.27, "As": -0.78}, "charges_of_unlike_sites_e": {"As1": -0.91, "As2": -0.91, "As3": -0.54, "As4": -0.74, "As5": -0.89, "As6": -0.55, "As7": -0.95}, "mean_basin_volumes_Å3": {"Ti": 10.1, "Ge": 17.0, "As": 20.5}}, "structure": {"cell": {"a": 6.533, "b": 3.55, "c": 8.671, "beta": 89.98}, "sites": [["Ti", "1a", 0, 0, 0], ["Ti", "1a", 0.498, 0, 0.1788], ["Ti", "1b", 0.0251, 0.5, 0.5045], ["Ti", "1b", 0.5263, 0.5, 0.6732], ["Ge", "1a", 0.3957, 0, 0.8846], ["As", "1a", 0.3377, 0, 0.4869], ["As", "1a", 0.8384, 0, 0.6934], ["As", "1a", 0.892, 0, 0.2955], ["As", "1b", 0.1437, 0.5, 0.7979], ["As", "1b", 0.1861, 0.5, 0.1899], ["As", "1b", 0.635, 0.5, 0.383], ["As", "1b", 0.6769, 0.5, 0.9845]], "relaxed_in": "r²SCAN", "starting_structure": "a guess, made by putting other elements into a known structure and scaling its cell"}, "ground_state": {"method": "r²SCAN", "program": "our DFT code", "energy_above_hull_meV_per_atom": 49, "magnetic_order": "none"}, "run_times": {"this_property": ["Our DFT code, r²SCAN single point with Bader charges (12 atoms, 420 k-points): 27 s on 16 vCPUs (AMD EPYC)."]}}